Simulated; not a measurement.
{"formula": "SrYCuS3", "space_group": "Pnma", "property": "orbital make-up of the electronic states", "method": {"name": "r²SCAN, with Löwdin's projections of the states", "program": "our DFT code", "known_error": "In our tests on 61 crystals, our DFT code and VASP agreed within 0.05 eV on a centre and 1 point on a share nine times in ten, but another choice of orbitals often changes a share by 10 to 60% of itself, and typically moves a centre by 0.1 eV, or by 0.3 for an early metal's d and 0.7 for a metal's p."}, "notes": ["Our DFT code projects the states on free atoms' orbitals, made orthogonal by Löwdin's method, and our own script averages over energy, so counts and shares are approximate.", "A shell's centre is the mean energy of the middle 80% of its filled states, over all its element's atoms, and its marks are the means around their 10% and 90% points. Its count includes its share of the bonds, so a formally empty shell has one too.", "Energies are from the valence-band top, and states are counted down to −12 eV, or −17 for Y 4d and S 3p. A shell may have gaps between its marks, so its centre is a mean and needn't be a level. Weight in a distant band can pull a mark far out, and the centre too.", "The shares of the highest filled and the lowest empty state are means over any states that are degenerate with them. Those within 0.3 eV can differ, since a flatter band nearby can outweigh that state.", "The rest of the states lies in shells that aren't named, such as most elements' outer s, or in no orbital, as between the atoms. Most metals' empty p shells aren't projected on, so their neighbours' counts and shares take in part of that weight.", "The empty d shell of Sr is projected on for the shares, and not for the counts.", "The d shells of Sr and Y are wide enough to take in part of the neighbours' states, so their weight in the filled states can be too high.", "The remaining notes are on the crystal's structure and ground state.", "r²SCAN puts Cu's and Ag's filled d levels too high, so such a compound's gap is typically 0.6 to 1.1 eV too narrow, and can close."], "structure": {"cell": {"a": 10.267, "b": 3.932, "c": 12.987}, "sites": [["Sr", "4c", 0.2247, 0.25, 0.0018], ["Y", "4c", 0.4832, 0.25, 0.7584], ["Cu", "4c", 0.2659, 0.25, 0.2767], ["S", "4c", 0.0921, 0.25, 0.3903], ["S", "4c", 0.237, 0.25, 0.6741], ["S", "4c", 0.4495, 0.25, 0.3812]], "relaxed_in": "r²SCAN", "starting_structure": "a guess, made by putting other elements into another crystal's structure, and relaxing or resizing it with learned potentials"}, "values": {"filled_shells": {"Y 4d": {"electrons_per_atom": 1.9, "centre_eV": null, "lower_mark_eV": null, "upper_mark_eV": -1.1}, "Cu 3d": {"electrons_per_atom": 9.7, "centre_eV": -1.84, "lower_mark_eV": -3.5, "upper_mark_eV": -0.6}, "S 3p": {"electrons_per_atom": 5.0, "centre_eV": -2.92, "lower_mark_eV": -4.4, "upper_mark_eV": -0.8}}, "shares_within_0.3_eV_of_the_valence_band_top_percent": {"S 3p": 51, "Cu 3d": 43, "Y 4d": 2, "Sr 4d": 2, "the rest": 2}, "shares_within_0.3_eV_of_the_conduction_band_bottom_percent": {"Y 4d": 54, "Sr 4d": 28, "S 3p": 7, "Cu 3d": 5, "the rest": 6}, "shares_of_the_highest_filled_state_percent": {"S 3p": 57, "Cu 3d": 41, "Sr 4d": 1, "the rest": 1}, "shares_of_the_lowest_empty_state_percent": {"Y 4d": 52, "Sr 4d": 29, "Cu 3d": 7, "S 3p": 6, "the rest": 6}}, "ground_state": {"method": "r²SCAN", "program": "our DFT code", "energy_above_hull_meV_per_atom": 0, "magnetic_order": "none"}, "notes_on_the_results": {"notes": ["Part of Y 4d lies far down, among the s bands, which pull its lower mark down to −12.0 eV, and can pull its centre too, which comes out at −3.93 eV, so neither is given as a value."]}, "run_times": {"this_property": ["Our DFT code, r²SCAN single point with density of states, 2 runs (24 atoms, 63 k-points, 420-point k-mesh for the density of states): 52 to 55 s each on 16 vCPUs (AMD EPYC).", "Of these, the runs added for the analysis of the shells (methods run: r²SCAN) used 14 vCPU-minutes.", "Of these, the runs added for the analysis of the band edges (methods run: r²SCAN) used 15 vCPU-minutes.", "A calculation may also rest on runs that weren't added for it."]}}